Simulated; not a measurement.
{"reaction": "Mo(N(CH3)2)4 + C6H5OH → Mo(OC6H5)(N(CH3)2)3 + HN(CH3)2", "site": "C6H5OH stands for a phenolic hydroxyl. The surface is an oxidised carbon mask, or a resist.", "what": "Exchange. It breaks Mo–N and H–O, and makes Mo–O and H–N.", "about": "In area-selective deposition, unwanted growth often starts at a few sites or flaws of the surface that should stay bare. This is one first reaction at such a site, of a precursor, a fragment of one, an inhibitor, a co-reactant or a by-product. The second reactant is a small molecule that stands for one site of a surface, and its other groups only cap the bonds that would go on into the solid. It's free in the gas, so it lacks the solid's stiffness, crowding and neighbouring sites, and a cap that bends round and binds can set a value or a trend. Each molecule is taken as a monomer, though some dimerise, as many of Al's do. The entropies and rates are those of two free molecules, so they don't give a chance of sticking to a surface. The reaction was listed by rule, so the same pair may react faster in another way, and its molecules may never have been made. A complex may be held by a cap, and needn't be the lowest. Formulas show which atoms were joined at the start, and no multiple bonds.", "method": {"program": "PySCF 2.15.1, in Gaussian basis sets with density fitting. Elements beyond Kr have scalar-relativistic core potentials, and lighter ones no relativity.", "search": "The learned potential OrbMol-v2 searched each molecule's shapes, conformers and spins. It sought the path from random guesses with the bonds half made, and by drawing the free molecules together, and followed each saddle down on both sides. Isomers of one complex are taken to interconvert freely.", "structures": "The lowest few forms of each molecule and the lowest path's saddles were relaxed in ωB97X-D3(BJ), in def2-TZVP with def2-SVP on C and H. So were that path's intermediates, and the reactants' complex and the deepest one where the potential binds them by over 34 kJ/mol, in one whole spin. That functional also gave the harmonic vibrations (by finite differences), the dipoles, the Mayer bond orders and the Hirshfeld charges, whose free atoms are spherical, spin-restricted Hartree–Fock ones.", "energies": "Single points on those structures in def2-TZVPD, with no counterpoise correction. ωB97M-V is the main method, and each molecule has the spin that is lowest in it. Open shells are unrestricted, and so is a singlet saddle, pair's complex or molecule with a partly filled d shell, where ωB97X-D3(BJ) finds that lower. Those states were tested for stability only in that functional, from which the others start. The d⁰ molecules of Cr, Ru and Os were tested too, unless a doubt says otherwise, but are taken as open shells only where all four functionals prefer that by 8 kJ/mol or more, since exact exchange favours it. Other singlet molecules are restricted and untested. r²SCAN has no exact exchange, and usually puts barriers too low. Spin–orbit coupling is left out, but for the levels of free O, OH and halogen atoms, which are from separate first-order PBE0 runs in our DFT code.", "thermal_terms": "Ideal gases at 1 bar, of rigid rotors with unscaled harmonic vibrations, each in one conformer. The entropy of modes under about 100 cm⁻¹ is damped by Grimme's formula. All the methods share these terms.", "rates": "Transition-state theory from the free reactants over each saddle, with Eckart's tunnelling. That is in series with their meeting, as hard spheres 5 Å across, and with the products' parting, by detailed balance with such a meeting (or for a single product, with its falling apart at kT/h). They're forward rates, in the limit of high pressure, with any complex in a steady state. An error of 10 kJ/mol changes one eightfold at 300 °C. The shared entropies' error can be tenfold too, and isn't in the spread."}, "known_errors": ["Against measurements on small molecules, ωB97M-V missed three of our five marks. Its reaction enthalpies are off by 7 kJ/mol on average (8%) in 27 cases with no transition metal, which passed, and by 20 (24%) in 14 with one, which missed. Its 16 rates of abstraction are off threefold on average, which passed. Its 12 other rates are off twentyfold, and their changes between like cases by 106%, which missed. The worst are its only two of transition metals: Ti(NMe2)4 with NH3 is ten million times too slow, for no known reason, and Fe(CO)4 with H2, which changes spin, 20,000 times too fast. Its 20 activation energies are off by 7 kJ/mol (42%), which missed. In that order CCSD(T), which lacks that Ti case, is off by 6%, 16%, elevenfold, eightfold and 21%. Four more cases have no calculated rate. Nearly all the rates are of silanes and germanes, and none is of Mo, W, Ru, Rh or Ir, nor of an exchange between centres, a silylation, an addition to an oxo or a transfer of O.", "In 47 random cases with a rate, most of them small, a separate search from other random starts gave one over ten times higher in 1 (2%), by 300,000 times, and over ten times lower in 2.", "DFT refines only the potential's lowest saddle for a stage, unless that fails. ", "No site's model was checked against a measurement on a surface. So a small difference between two sites may be chance."], "molecules": {"Mo(N(CH3)2)4": {"spin": "singlet", "reacting_bonds": ["Mo–N 1.93 Å, order 0.96"], "charges_e": ["Mo +0.64"], "dipole_D": 0.0, "symmetry_number": 4}, "C6H5OH": {"spin": "singlet", "reacting_bonds": ["H–O 0.96 Å, order 0.96"], "dipole_D": 1.35, "symmetry_number": 1}, "Mo(OC6H5)(N(CH3)2)3": {"spin": "singlet", "other_spins_over_it_kJ_mol": {"triplet": {"ωB97M-V": 25.0, "PW6B95-D3(BJ)": 24.3, "PBE0-D3(BJ)": 18.3, "r²SCAN-D4": 12.5}}, "reacting_bonds": ["Mo–O 1.93 Å, order 0.78"], "charges_e": ["Mo +0.67"], "dipole_D": 2.41, "symmetry_number": 1}, "HN(CH3)2": {"spin": "singlet", "reacting_bonds": ["H–N 1.01 Å, order 0.98"], "dipole_D": 1.07, "symmetry_number": 1}}, "reaction_enthalpy_at_298_K_kJ_mol": {"ωB97M-V": -28.0, "PW6B95-D3(BJ)": -29.4, "PBE0-D3(BJ)": -24.1, "r²SCAN-D4": -27.7, "range": "5.3 kJ/mol, 19% of their mean size", "signs": "agree"}, "of_which_zero_point_kJ_mol": 2.8, "reaction_entropy_at_298_K_J_mol_K": 6.8, "ωB97M-V_reaction_free_energy_at_1_bar_kJ_mol": {"100 °C": -30.1, "200 °C": -30.1, "300 °C": -29.9, "400 °C": -29.6}, "paths": [{"whole_spin": "singlet", "tries": 224, "path": "The lowest found. A lower one may exist.", "stages": [{"imaginary_mode_cm-1": "822i", "enthalpy_over_the_free_reactants_at_298_K_kJ_mol": {"ωB97M-V": -16.4, "PW6B95-D3(BJ)": -11.6, "PBE0-D3(BJ)": -17.1, "r²SCAN-D4": -23.0, "range": "11.4 kJ/mol, 67% of their mean size", "signs": "agree"}, "of_which_zero_point_kJ_mol": -2.1, "entropy_at_298_K_J_mol_K": -189.6, "parting": ["Mo–N 2.08 Å, order 0.70", "H–O 1.17 Å, order 0.55"], "forming": ["Mo–O 2.52 Å, order 0.25", "H–N 1.31 Å, order 0.39"], "charge_on_the_first_reactants_atoms_e": 0.16, "structure_Å": "Mo 0.00 0.00 0.00; C 0.62 -1.46 -2.44; H 1.60 -1.26 -1.99; H 0.66 -1.11 -3.50; H 0.47 -2.55 -2.46; N -0.44 -0.78 -1.71; C -1.74 -1.12 -2.28; H -1.76 -0.85 -3.35; H -1.95 -2.20 -2.21; H -2.54 -0.58 -1.76; C 2.20 1.39 -1.42; H 3.13 0.92 -1.81; H 2.42 2.46 -1.25; H 1.43 1.32 -2.20; N 1.76 0.72 -0.21; C 2.72 0.86 0.87; H 2.33 0.38 1.79; H 2.93 1.92 1.10; H 3.68 0.38 0.61; C 1.38 -2.27 1.22; H 1.08 -3.29 0.90; H 2.10 -1.89 0.48; H 1.90 -2.37 2.19; N 0.23 -1.38 1.32; C -0.76 -1.92 2.25; H -0.27 -2.17 3.21; H -1.55 -1.18 2.45; H -1.24 -2.84 1.87; C -0.91 2.85 -0.34; H 0.08 3.33 -0.44; H -1.64 3.63 -0.05; H -1.21 2.45 -1.32; N -0.89 1.77 0.64; C -0.50 2.22 1.97; H 0.52 2.65 1.98; H -0.53 1.37 2.67; H -1.19 3.00 2.35; O -2.50 0.01 0.36; H -1.96 1.02 0.62; C -3.47 -0.46 1.16; C -3.99 -1.74 0.95; H -3.58 -2.34 0.13; C -5.00 -2.24 1.77; H -5.39 -3.25 1.59; C -5.51 -1.47 2.82; H -6.30 -1.87 3.46; C -5.00 -0.19 3.03; H -5.39 0.43 3.85; C -3.99 0.32 2.21; H -3.59 1.32 2.38"}], "lowest_complexes_found": [{"what": "the products' complex", "enthalpy_over_the_free_reactants_at_298_K_kJ_mol": {"ωB97M-V": -76.9, "PW6B95-D3(BJ)": -74.2, "PBE0-D3(BJ)": -62.7, "r²SCAN-D4": -66.9, "range": "14.2 kJ/mol, 20% of their mean size", "signs": "agree"}, "entropy_at_298_K_J_mol_K": -189.1, "parting": ["Mo–N 2.48 Å, order 0.26", "H–O 2.09 Å, order 0.00"], "forming": ["Mo–O 2.00 Å, order 0.66", "H–N 1.02 Å, order 0.93"], "charge_on_the_first_reactants_atoms_e": 0.21}, {"what": "the reactants' complex", "enthalpy_over_the_free_reactants_at_298_K_kJ_mol": {"ωB97M-V": -33.0, "PW6B95-D3(BJ)": -28.6, "PBE0-D3(BJ)": -35.5, "r²SCAN-D4": -34.9, "range": "6.9 kJ/mol, 21% of their mean size", "signs": "agree"}, "entropy_at_298_K_J_mol_K": -163.0, "parting": ["Mo–N 1.98 Å, order 0.77", "H–O 0.99 Å, order 0.89"], "forming": ["Mo–O 3.80 Å, order 0.00", "H–N 1.83 Å, order 0.07"], "charge_on_the_first_reactants_atoms_e": 0.09}]}], "rates": {"°C": [100, 200, 300, 400], "log10_rate_constant_cm3_per_molecule_and_s": {"ωB97M-V": [-14.1, -14.4, -14.6, -14.8], "PW6B95-D3(BJ)": [-14.8, -15.0, -15.1, -15.1], "PBE0-D3(BJ)": [-14.0, -14.4, -14.6, -14.7], "r²SCAN-D4": [-13.2, -13.7, -14.0, -14.3], "range": [1.6, 1.3, 1.1, 0.8]}, "ωB97M-V_log10_chance_per_collision": [-4.5, -4.9, -5.2, -5.3], "ωB97M-V_limited_at_300_°C_by": "a saddle", "ωB97M-V_tunnelling_factor_at_the_highest_saddle": [1.0, 1.0, 1.0, 1.0]}, "doubts": ["Some of these results are doubtful; see the notes after them."], "notes_on_the_results": {"doubts": ["Its highest saddle lies below the free reactants in electronic energy, where transition-state theory overstates the rate. No barrier was sought on the way into the complex before it."]}, "run_times": ["search over shapes, conformers and spins, with the learned potential OrbMol-v2, 2 runs (37 to 40 atoms): 236 to 370 s each on 16 vCPUs (AMD EPYC).", "ωB97X-D3(BJ) relaxations and vibrations, and single points in four functionals, in PySCF (37 atoms): 9,004 s on 16 vCPUs (AMD EPYC).", "search over shapes, conformers and spins, with the learned potential OrbMol-v2, 2 runs (10 to 13 atoms): 25 to 37 s each on 4 vCPUs (AMD EPYC).", "ωB97X-D3(BJ) relaxations and vibrations, and single points in four functionals, in PySCF, 2 runs (10 to 13 atoms): 95 to 454 s each on 4 vCPUs (AMD EPYC, Intel Xeon).", "ωB97X-D3(BJ) relaxations and vibrations, and single points in four functionals, in PySCF (40 atoms): 10,591 s on 32 vCPUs (AMD EPYC).", "search for a reaction's path, with the learned potential OrbMol-v2 (50 atoms): 5,461 s on 16 vCPUs (AMD EPYC).", "ωB97X-D3(BJ) saddle search and vibrations, and single points in four functionals, in PySCF (50 atoms): 15,102 s on 32 vCPUs (AMD EPYC).", "ωB97X-D3(BJ) relaxation of a complex, its vibrations, and single points in four functionals, in PySCF, 2 runs (50 atoms): 15,054 to 17,397 s each on 32 vCPUs (AMD EPYC, Intel Xeon).", "search for a reaction's path, with the learned potential OrbMol-v2 (50 atoms): 2,812 s on 32 vCPUs (AMD EPYC)."]}